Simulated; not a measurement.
{"formula": "Gd3AgSiS7", "space_group": "P6_3", "property": "magnetic ground state among collinear orders", "method": {"name": "r²SCAN", "program": "dft", "known_error": "On compounds whose moments are Gd's in our tests, it told rightly whether a magnet has a net moment or is an antiferromagnet in 74 of 88, and gave a net moment to 14 of the 68 antiferromagnets. Its competing phases and elements may have used any of our builds. Put on one zero, their energies agreed within 0.13 meV per atom in nine of ten, but about one magnetic run in fifty ended in another state."}, "notes": ["The moments are spins alone, and a site's is that within a sphere whose radius is about 0.4 of its atom's shortest bond.", "The gap in r²SCAN is typically 20 to 30% too narrow, by our tests."], "caution": "Some of these results are doubtful; see the notes after them.", "structure": {"cell": {"a": 10.131, "c": 5.685}, "sites": [["Ag", "2a", 0, 0, 0], ["Gd", "6c", 0.1256, 0.3603, 0.4385], ["Si", "2b", "1/3", "2/3", 0.8472], ["S", "2b", "1/3", "2/3", 0.2166], ["S", "6c", 0.0955, 0.2711, 0.9594], ["S", "6c", 0.1123, 0.5884, 0.6991]], "relaxed_in": "r²SCAN", "starting_structure": "a guess, made by putting other elements into another crystal's structure, and relaxing or resizing it with learned potentials"}, "values": {"magnetic_order": "ferrimagnetic", "kind_of_order_is_decided_in_this_method": false, "net_moment_μB_per_formula_unit": 7.0, "magnetisation_T": 0.32, "site_moments_μB": {"Gd": [6.98, -6.98]}, "list_of_orders": [{"order": "spins opposed in half of the Gd–Gd pairs at 4.29 Å, half at 5.46 Å, 2/3 at 5.56 Å and all at 5.68 Å", "energy_meV_per_magnetic_atom": -1.0}, {"order": "spins opposed in half of the Gd–Gd pairs at 4.29 Å, half at 5.46 Å, none at 5.56 Å and all at 5.68 Å", "energy_meV_per_magnetic_atom": -0.8}, {"order": "the ground state's order (spins opposed in 2/3 of the Gd–Gd pairs at 4.29 Å, none at 5.46 Å, 2/3 at 5.56 Å and none at 5.68 Å)", "energy_meV_per_magnetic_atom": -0.4}, {"order": "spins opposed in 2/3 of the Gd–Gd pairs at 4.29 Å, 1/3 at 5.46 Å, 2/3 at 5.56 Å and none at 5.68 Å", "energy_meV_per_magnetic_atom": -0.4}, {"order": "parallel spins", "energy_meV_per_magnetic_atom": 0}]}, "ground_state": {"method": "r²SCAN", "program": "dft", "energy_above_hull_meV_per_atom": 0}, "notes_on_the_results": {"notes": ["By their coarse meshes of k-points, the list's energies can be several meV off.", "The magnetic order is undecided, since the lowest states are too close to rank with confidence. One of them has opposed spins and no net moment, and the values are for another. Spins are opposed in 2/3 of the Gd–Gd pairs at 4.29 Å and in 2/3 at 4.75 Å. The pairs that S bridges at over 140° are Gd–S–Gd at 5.56 Å (147°), 2/3 opposed; and Gd–S–Gd at 5.68 Å (149°), all parallel.", "No state is clearly lower than this one, of those found from 13 collinear starts. The list's distances and energies, per Gd, are from rougher runs with fewer k-points, on the structure relaxed from parallel spins. With the full k-points, and relaxed only where that promised a gain, this state lies 0.4 meV per Gd below parallel spins. Relaxing this order promised next to no gain, so its structure is the one to which the parallel start relaxed. The gap depends on the order: in r²SCAN and on the same k-points, another state, with opposed spins and no net moment, has a gap that is 0.06 eV wider. In the rougher runs, an opposed order at −0.3 meV per Gd has a gap in r²SCAN that is 0.17 eV wider than parallel spins'. The list leaves out further states, from −0.3 up."]}}